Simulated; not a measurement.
{"series": "Pairs of a vacancy of N with a defect on a site of Ga in wurtzite GaN, at the charge 0", "what_changes": "the partner", "about": "These values are gathered from the members' own records, and the series may have further members that aren't given here. A pair of members is compared in the methods that have both. The methods disagree on it if two put it in opposite orders, each by more than any stated margin, and it's otherwise too close to tell if one is within that margin. Signs are counted likewise. A percentage is null where the mean size is within the margin. Agreement between methods doesn't show that they're right.", "quantities": [{"quantity": "the relaxation volume, in Å³", "methods_and_checks": ["Plane-wave PAW DFT, from supercells' stresses, with each method on its own lattice. Against measurements, and as a share of their mean size, HSE06 missed the volumes of 12 dopants in Si, Ge, GaAs and diamond by 20% on average, the pressure shifts of 16 levels in Si, Ge, GaAs and InP by 19%, and the traceless dipoles of 6 defects in Si and diamond by 26%, with every clear sign right. Most of those levels' shifts are largely the band's own. No other host was checked, and so no oxide or nitride."], "members": [{"member": "Be on a site of Ga", "HSE06": -8.2, "DD-r²SCAN": -8.0, "r²SCAN": -8.3}, {"member": "Ca on a site of Ga", "HSE06": 6.9, "DD-r²SCAN": 6.7, "r²SCAN": 6.7}, {"member": "Cd on a site of Ga", "HSE06": 3.0, "DD-r²SCAN": 2.8, "r²SCAN": 2.6}, {"member": "Fe on a site of Ga", "HSE06": -1.7, "DD-r²SCAN": -2.0, "r²SCAN": -3.2}, {"member": "Ge on a site of Ga", "HSE06": -0.8, "DD-r²SCAN": -1.1, "r²SCAN": -0.9}, {"member": "In on a site of Ga", "HSE06": 4.4, "DD-r²SCAN": 4.2, "r²SCAN": 4.4}, {"member": "Mg on a site of Ga", "HSE06": 0.6, "DD-r²SCAN": 0.5, "r²SCAN": 0.3}, {"member": "Mn on a site of Ga", "HSE06": -0.2, "DD-r²SCAN": -0.2, "r²SCAN": -1.3}, {"member": "Sc on a site of Ga", "HSE06": 2.4, "DD-r²SCAN": 2.4, "r²SCAN": 2.3}, {"member": "Sn on a site of Ga", "HSE06": 4.3, "DD-r²SCAN": 4.1, "r²SCAN": 4.4}, {"member": "Zn on a site of Ga", "HSE06": -1.1, "DD-r²SCAN": -1.3, "r²SCAN": -1.6}, {"member": "a vacancy of Ga", "HSE06": 8.3, "DD-r²SCAN": 7.7, "r²SCAN": 7.5}], "agreement": {"margin": 0.7, "all methods": {"on_each_member's_sign": {"agree": 10, "disagree": 0, "too_close_to_tell": 2}, "on_each_pair's_order": {"agree": 59, "disagree": 0, "too_close_to_tell": 7}}, "DD-r²SCAN against HSE06": {"on_each_member's_sign": {"agree": 10, "disagree": 0, "too_close_to_tell": 2}, "on_each_pair's_order": {"agree": 60, "disagree": 0, "too_close_to_tell": 6}, "mean_difference": -0.175, "mean_absolute_difference_as_percent_of_the_mean_size": 6.0, "mean_absolute_difference_in_changes_between_members_as_percent_of_their_mean_size": 4.2}, "r²SCAN against HSE06": {"on_each_member's_sign": {"agree": 10, "disagree": 0, "too_close_to_tell": 2}, "on_each_pair's_order": {"agree": 60, "disagree": 0, "too_close_to_tell": 6}, "mean_difference": -0.417, "mean_absolute_difference_as_percent_of_the_mean_size": 12.4, "mean_absolute_difference_in_changes_between_members_as_percent_of_their_mean_size": 10.6}}}]}